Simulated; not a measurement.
{"reaction": "HfCpCl3 + Si(OOH)(OSiH3)3 → Hf(OOSi(OSiH3)3)CpCl2 + HCl", "site": "Si(OOH)(OSiH3)3 stands for a hydroperoxide. The surface is silica.", "what": "Exchange. It breaks Hf–Cl and H–O, and makes Hf–O and H–Cl.", "abbreviations": {"Cp": "cyclopentadienyl, C5H5"}, "about": "In area-selective deposition, unwanted growth often starts at a few sites or flaws of the surface that should stay bare. This is one first reaction at such a site, of a precursor, a fragment of one, an inhibitor, a co-reactant or a by-product. The second reactant is a small molecule that stands for one site of a surface, and its other groups only cap the bonds that would go on into the solid. It's free in the gas, so it lacks the solid's stiffness, crowding and neighbouring sites, and a cap that bends round and binds can set a value or a trend. Each molecule is taken as a monomer, though some dimerise, as many of Al's do. The entropies and rates are those of two free molecules, so they don't give a chance of sticking to a surface. The reaction was listed by rule, so the same pair may react faster in another way, and its molecules may never have been made. A complex may be held by a cap, and needn't be the lowest. Formulas show which atoms were joined at the start, and no multiple bonds.", "method": {"program": "PySCF 2.15.1, in Gaussian basis sets with density fitting. Elements beyond Kr have scalar-relativistic core potentials, and lighter ones no relativity.", "search": "The learned potential OrbMol-v2 searched each molecule's shapes, conformers and spins. It sought the path from random guesses with the bonds half made, and by drawing the free molecules together, and followed each saddle down on both sides. Isomers of one complex are taken to interconvert freely.", "structures": "The lowest few forms of each molecule and the lowest path's saddles were relaxed in ωB97X-D3(BJ), in def2-TZVP with def2-SVP on C and H. So were that path's intermediates, and the reactants' complex and the deepest one where the potential binds them by over 34 kJ/mol, in one whole spin. That functional also gave the harmonic vibrations (by finite differences), the dipoles, the Mayer bond orders and the Hirshfeld charges, whose free atoms are spherical, spin-restricted Hartree–Fock ones.", "energies": "Single points on those structures in def2-TZVPD, with no counterpoise correction. ωB97M-V is the main method, and each molecule has the spin that is lowest in it. Open shells are unrestricted, and so is a singlet saddle, pair's complex or molecule with a partly filled d shell, where ωB97X-D3(BJ) finds that lower. Those states were tested for stability only in that functional, from which the others start. The d⁰ molecules of Cr, Ru and Os were tested too, unless a doubt says otherwise, but are taken as open shells only where all four functionals prefer that by 8 kJ/mol or more, since exact exchange favours it. Other singlet molecules are restricted and untested. r²SCAN has no exact exchange, and usually puts barriers too low. Spin–orbit coupling is left out, but for the levels of free O, OH and halogen atoms, which are from separate first-order PBE0 runs in our DFT code.", "thermal_terms": "Ideal gases at 1 bar, of rigid rotors with unscaled harmonic vibrations, each in one conformer. The entropy of modes under about 100 cm⁻¹ is damped by Grimme's formula. All the methods share these terms.", "rates": "Transition-state theory from the free reactants over each saddle, with Eckart's tunnelling. That is in series with their meeting, as hard spheres 5 Å across, and with the products' parting, by detailed balance with such a meeting (or for a single product, with its falling apart at kT/h). They're forward rates, in the limit of high pressure, with any complex in a steady state. An error of 10 kJ/mol changes one eightfold at 300 °C. The shared entropies' error can be tenfold too, and isn't in the spread."}, "known_errors": ["Against measurements on small molecules, ωB97M-V missed three of our five marks. Its reaction enthalpies are off by 7 kJ/mol on average (8%) in 27 cases with no transition metal, which passed, and by 20 (24%) in 14 with one, which missed. Its 16 rates of abstraction are off threefold on average, which passed. Its 12 other rates are off twentyfold, and their changes between like cases by 106%, which missed. The worst are its only two of transition metals: Ti(NMe2)4 with NH3 is ten million times too slow, for no known reason, and Fe(CO)4 with H2, which changes spin, 20,000 times too fast. Its 20 activation energies are off by 7 kJ/mol (42%), which missed. In that order CCSD(T), which lacks that Ti case, is off by 6%, 16%, elevenfold, eightfold and 21%. Four more cases have no calculated rate. Nearly all the rates are of silanes and germanes, and none is of Mo, W, Ru, Rh or Ir, nor of an exchange between centres, a silylation, an addition to an oxo or a transfer of O.", "In 47 random cases with a rate, most of them small, a separate search from other random starts gave one over ten times higher in 1 (2%), by 300,000 times, and over ten times lower in 2.", "DFT refines only the potential's lowest saddle for a stage, unless that fails. ", "No site's model was checked against a measurement on a surface. So a small difference between two sites may be chance."], "molecules": {"HfCpCl3": {"spin": "singlet", "reacting_bonds": ["Hf–Cl 2.35 Å, order 1.10"], "charges_e": ["Hf +0.56"], "dipole_D": 4.32, "symmetry_number": 1}, "Si(OOH)(OSiH3)3": {"spin": "singlet", "reacting_bonds": ["H–O 0.97 Å, order 0.96"], "dipole_D": 1.13, "symmetry_number": 1}, "Hf(OOSi(OSiH3)3)CpCl2": {"spin": "singlet", "reacting_bonds": ["Hf–O 2.03 Å, order 0.81"], "charges_e": ["Hf +0.58"], "dipole_D": 3.44, "symmetry_number": 1}, "HCl": {"spin": "singlet", "reacting_bonds": ["H–Cl 1.28 Å, order 0.99"], "dipole_D": 1.26, "symmetry_number": 1}}, "reaction_enthalpy_at_298_K_kJ_mol": {"ωB97M-V": -20.8, "PW6B95-D3(BJ)": -24.5, "PBE0-D3(BJ)": -12.1, "r²SCAN-D4": -18.6, "range": "12.4 kJ/mol, 65% of their mean size", "signs": "agree"}, "of_which_zero_point_kJ_mol": -10.7, "reaction_entropy_at_298_K_J_mol_K": -78.2, "ωB97M-V_reaction_free_energy_at_1_bar_kJ_mol": {"100 °C": 8.7, "200 °C": 16.8, "300 °C": 24.7, "400 °C": 32.7}, "paths": [{"whole_spin": "singlet", "tries": 224, "path": "The lowest found. A lower one may exist.", "stages": [{"saddle_between": "the reactants' complex and the products' complex, by descents on the potential, whose saddle is like this one", "imaginary_mode_cm-1": "355i", "enthalpy_over_the_free_reactants_at_298_K_kJ_mol": {"ωB97M-V": -20.0, "PW6B95-D3(BJ)": -24.8, "PBE0-D3(BJ)": -17.5, "r²SCAN-D4": -25.2, "range": "7.7 kJ/mol, 35% of their mean size", "signs": "agree"}, "of_which_zero_point_kJ_mol": -7.4, "entropy_at_298_K_J_mol_K": -234.5, "parting": ["Hf–Cl 2.88 Å, order 0.38", "H–O 1.39 Å, order 0.25"], "forming": ["Hf–O 2.16 Å, order 0.55", "H–Cl 1.42 Å, order 0.69"], "other_bonds_between_the_two": ["Hf–O 2.20 Å, order 0.33"], "charge_on_the_first_reactants_atoms_e": 0.05, "structure_Å": "Hf 0.00 0.00 0.00; C -2.29 -0.40 -0.86; H -2.50 -1.39 -1.26; C -2.45 0.01 0.49; H -2.80 -0.62 1.31; C -2.02 1.35 0.61; H -1.98 1.94 1.52; C -1.59 1.78 -0.67; H -1.17 2.76 -0.91; C -1.76 0.70 -1.58; H -1.51 0.71 -2.64; Cl -0.23 -2.01 1.30; Cl 1.09 1.31 1.66; Cl 1.44 1.67 -1.84; O 0.85 -0.97 -1.73; H 1.23 0.30 -2.15; O 1.84 -1.01 -0.67; Si 2.62 -2.52 -0.60; O 3.73 -2.50 -1.76; Si 5.00 -1.56 -2.25; H 5.41 -2.03 -3.59; H 4.56 -0.14 -2.31; H 6.12 -1.70 -1.29; O 3.28 -2.50 0.85; Si 3.00 -2.72 2.47; H 2.07 -3.87 2.66; H 2.44 -1.49 3.05; H 4.31 -3.04 3.08; O 1.60 -3.71 -0.86; Si 0.12 -4.40 -1.07; H 0.28 -5.45 -2.11; H -0.32 -5.02 0.20; H -0.87 -3.41 -1.54"}], "lowest_complexes_found": [{"what": "the reactants' complex", "enthalpy_over_the_free_reactants_at_298_K_kJ_mol": {"ωB97M-V": -60.2, "PW6B95-D3(BJ)": -67.8, "PBE0-D3(BJ)": -52.4, "r²SCAN-D4": -48.3, "range": "19.5 kJ/mol, 34% of their mean size", "signs": "agree"}, "entropy_at_298_K_J_mol_K": -250.8, "parting": ["Hf–Cl 2.46 Å, order 0.91", "H–O 0.99 Å, order 0.89"], "forming": ["Hf–O 3.18 Å, order 0.06", "H–Cl 2.14 Å, order 0.11"], "other_bonds_between_the_two": ["Hf–O 2.33 Å, order 0.28", "Hf–H 2.45 Å, order 0.14"], "charge_on_the_first_reactants_atoms_e": -0.08}]}], "rates": {"°C": [100, 200, 300, 400], "log10_rate_constant_cm3_per_molecule_and_s": {"ωB97M-V": [-15.9, -16.4, -16.6, -16.8], "PW6B95-D3(BJ)": [-15.3, -15.9, -16.2, -16.4], "PBE0-D3(BJ)": [-16.3, -16.7, -16.9, -17.0], "r²SCAN-D4": [-15.2, -15.8, -16.2, -16.4], "range": [1.1, 0.9, 0.7, 0.6]}, "ωB97M-V_log10_chance_per_collision": [-6.2, -6.7, -7.0, -7.2], "ωB97M-V_limited_at_300_°C_by": "a saddle", "ωB97M-V_tunnelling_factor_at_the_highest_saddle": [1.0, 1.0, 1.0, 1.0]}, "doubts": ["Some of these results are doubtful; see the notes after them."], "notes_on_the_results": {"doubts": ["In the product the new group has bent back and binds the metal again (Hf–O 2.21 Å, order 0.33), which lowers its enthalpy and entropy. A surface may not allow that, unless it's by a neighbouring group of the site itself.", "The highest saddle is also held by another of the model's groups (Hf–O 2.20 Å, order 0.33). Unless that is a neighbouring group of the site itself, a surface may not offer it, so the saddle may lie too low.", "Its highest saddle lies below the free reactants in electronic energy, where transition-state theory overstates the rate. No barrier was sought on the way into the complex before it."]}, "run_times": ["search over shapes, conformers and spins, with the learned potential OrbMol-v2, 3 runs (2 to 19 atoms): 10 to 123 s each on 4 vCPUs (AMD EPYC).", "ωB97X-D3(BJ) relaxations and vibrations, and single points in four functionals, in PySCF (14 atoms): 1,043 s on 8 vCPUs (AMD EPYC).", "ωB97X-D3(BJ) relaxations and vibrations, and single points in four functionals, in PySCF (19 atoms): 965 s on 16 vCPUs (AMD EPYC).", "search over shapes, conformers and spins, with the learned potential OrbMol-v2 (31 atoms): 223 s on 16 vCPUs (AMD EPYC).", "ωB97X-D3(BJ) relaxations and vibrations, and single points in four functionals, in PySCF (31 atoms): 9,368 s on 32 vCPUs (AMD EPYC).", "ωB97X-D3(BJ) relaxations and vibrations, and single points in four functionals, in PySCF (2 atoms): 8 s on 4 vCPUs (AMD EPYC).", "search for a reaction's path, with the learned potential OrbMol-v2, 2 runs (33 atoms): 1,578 to 1,600 s each on 16 vCPUs (AMD EPYC).", "ωB97X-D3(BJ) saddle search and vibrations, and single points in four functionals, in PySCF (33 atoms): 11,368 s on 32 vCPUs (Intel Xeon).", "ωB97X-D3(BJ) relaxation of a complex, its vibrations, and single points in four functionals, in PySCF (33 atoms): 13,494 s on 32 vCPUs (AMD EPYC)."]}